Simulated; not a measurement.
{"series": "On bare α-Fe₂O₃(01-12), MCl₃ converts the oxide: one Fe atom leaves with Cl ligands, and the rest of the reagent stays", "what_changes": "the central atom M", "about": "These values are gathered from the members' own records, and the series may have further members that aren't given here. A pair of members is compared in the methods that have both. The methods disagree on it if two put it in opposite orders, each by more than any stated margin, and it's otherwise too close to tell if one is within that margin. Signs are counted likewise. A percentage is null where the mean size is within the margin. Agreement between methods doesn't show that they're right.", "quantities": [{"quantity": "the energy of the conversion, in eV", "methods_and_checks": ["A model of a step in thermal atomic layer etching. Materials and reagents are varied systematically, so this pair needn't be a known or workable etch. Each value is the energy of its equation's right side less the left, so a large positive one is a very unfavourable step. What isn't in square brackets is a gas. Each gas is the one written molecule, though some would condense or form dimers, as those of Al and Ga do strongly. A conversion counts from the free reagent and the bare surface, so it includes the binding of all that stays. The merely adsorbed reagent may lie far lower, so a negative value doesn't show that the oxide is etched. Plane-wave PAW DFT, with no zero-point terms. Learned potentials proposed the structures, r²SCAN+rVV10 converged them, and any other method is a single point on those. RPBE has no dispersion term, so can put a state that dispersion binds, as it does a large adsorbed molecule, far too high. This sort of step hasn't been checked against measurements on surfaces. With two or more ligands on the atom, one search alone can miss a far lower form. "], "members": [{"member": "Al", "note": "[surface] + AlCl₃ → [converted surface] + FeCl₃. HSE06-D3(BJ) is less sure here.", "r²SCAN+rVV10": -0.48, "HSE06-D3(BJ)": -0.81, "rev-vdW-DF2": -0.27, "RPBE": -0.42, "ωB97M-V": -0.65}, {"member": "B", "note": "[surface] + BCl₃ → [converted surface] + FeCl₃. HSE06-D3(BJ) is less sure here.", "r²SCAN+rVV10": -0.17, "HSE06-D3(BJ)": -0.37, "rev-vdW-DF2": -0.13, "RPBE": -0.5}], "agreement": {"margin": 0.03, "all methods but RPBE": {"on_each_member's_sign": {"agree": 2, "disagree": 0}, "on_each_pair's_order": {"agree": 1, "disagree": 0}}, "all methods": {"on_each_member's_sign": {"agree": 2, "disagree": 0}, "on_each_pair's_order": {"agree": 0, "disagree": 1}}, "HSE06-D3(BJ) against r²SCAN+rVV10": {"on_each_member's_sign": {"agree": 2, "disagree": 0}, "on_each_pair's_order": {"agree": 1, "disagree": 0}, "mean_difference": -0.265, "mean_absolute_difference_as_percent_of_the_mean_size": 81.5, "mean_absolute_difference_in_changes_between_members_as_percent_of_their_mean_size": 41.9}, "rev-vdW-DF2 against r²SCAN+rVV10": {"on_each_member's_sign": {"agree": 2, "disagree": 0}, "on_each_pair's_order": {"agree": 1, "disagree": 0}, "mean_difference": 0.125, "mean_absolute_difference_as_percent_of_the_mean_size": 38.5, "mean_absolute_difference_in_changes_between_members_as_percent_of_their_mean_size": 54.8}, "RPBE against r²SCAN+rVV10": {"on_each_member's_sign": {"agree": 2, "disagree": 0}, "on_each_pair's_order": {"agree": 0, "disagree": 1}, "mean_difference": -0.135, "mean_absolute_difference_as_percent_of_the_mean_size": 60.0, "mean_absolute_difference_in_changes_between_members_as_percent_of_their_mean_size": 125.8}}}]}